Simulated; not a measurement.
{"material": "P4/nmm Ta₂Se(001) on C2/m In₂Ge₂O₇(010)", "family": "metals on semiconductors and insulators", "design": {"substrate": "In2Ge2O7", "film": "Ta2Se", "fit": 1}, "method": "One abrupt interface between two stoichiometric slabs in vacuum, at 0 K, with the film strained to the substrate. Indices are on the axes of each space group's standard setting. Each crystal was relaxed beforehand in r²SCAN+rVV10 in VASP. The learned potential PET-MAD ranked its faces and endings, and with D3 chose the arrangement, and but for magnetic metals and some other magnets set the film's thinning and inner displacements and each slab's far face, which DFT holds as they are. r²SCAN+rVV10 in our DFT code (PAW, 480 eV, dipole correction) relaxed up to 6 Å on each side of the interface, and the same atoms of each slab alone, for up to three pairs of endings. The values are those of the pair with the highest work of separation less the cost of its two cuts, which is the potential's less what the bare slabs gain in DFT. Band edges are those of the unstrained bulk crystals in HSE06, plus any spin–orbit shift from r²SCAN in VASP, lined up by the atoms' potentials in each slab's middle, and followed to the interface along any field there.", "check_against_measurements": {"summary": "The barriers were compared with published measurements on 249 pairs, whatever face was measured and with a pair's two barriers related by its measured gap, and were 0.45 eV off for electrons and 0.53 for holes (root mean square), with the largest misses on wide gaps. Their differences between two substrates under one metal beat predicting none, though for electrons only narrowly without the gaps of over 5 eV, but those between two metals on one substrate didn't: they were 0.44 eV off against 0.38, though 70% of those measured at 0.2 eV or more had the right sign. The works were compared with those of 62 pairs, mostly from liquid drops on ceramics or glass and then raised by 28% (the median by which the solid metals' calculated surface energies exceed their liquids' measured surface tensions), and were 0.76 J/m² too high on average, most of all on nitrides, SiC and diamond, and their differences were worse than predicting none (1.04 against 0.54 J/m²). The dipole is unchecked. Where two metals' barriers were calculated to differ by 0.65 eV or more, the measured difference was typically a third of that, so a ranking of metals is the calculation's, and may not hold in real contacts. The 25 electron barriers that were calculated at 0.6 eV or less, with 1.5 eV or more for holes, were 0.5 eV too low on average. About a fifth of the library was added after this comparison: most of its magnets, ordered alloys and semimetals, every crystal of over 24 atoms, and those with Pr, Nd or a noble gas. Eleven electron barriers with those metals, seven of them Cr's, were then 0.77 eV off, or 0.43 without Cr on BN, which was 2.2 eV too low. Three more were stopped unfinished.", "properties": {"electron barrier": {"bar": "missed, with an error in a change of substrate of 0.63 eV, against a bar of 0.40 and 1.31 for predicting no change", "least_change_taken_as_resolved": "0.65 eV"}, "hole barrier": {"bar": "missed, with an error in a change of substrate of 0.80 eV, against a bar of 0.40 and 1.71 for predicting no change", "least_change_taken_as_resolved": "0.8 eV"}}, "failed": {"a barrier's change between two metals on one substrate": "an error of 0.44 eV, against a bar of 0.40 and 0.38 for predicting no change", "work of separation": "an error in a change of 1.04 J/m², against a bar of 0.45 and 0.54 for predicting no change"}}, "known_limit": "Against measurements of liquid metals on crystals with a gap, this method's works of separation did worse than predicting no change. They are those of ideal, clean faces, and can be many times the measured ones, above all on diamond, SiC and nitrides.", "warnings": ["Nothing tests how far the two crystals would react in time, or whether this interface could be grown. Other faces, endings or oxygen contents can give very different values."], "caution": "Some of these results are doubtful; see the notes after them.", "substrate": {"formula": "In2Ge2O7", "space_group": "C2/m", "lattice_lengths_A": [6.693, 8.808, 4.938], "face": "(010)", "cells_in_the_ending": 1, "outer_planes_before_relaxing": "InO₂, Ge₂O₃ at 1.7 Å", "on_the_relaxed_bare_face": "each element's outermost atom lies at a depth of 0.0 Å for O, 0.2 Å for In and 1.5 Å for Ge", "hse06_gap_eV": 3.88, "r2scan_rvv10_gap_without_spin_orbit_coupling_eV": 2.72, "spin_orbit_coupling_included": true, "bare_ionisation_energy_eV": 8.26, "bare_electron_affinity_eV": 4.38}, "film": {"formula": "Ta2Se", "space_group": "P4/nmm", "lattice_lengths_A": [3.366, 3.366, 9.98], "face": "(001)", "cells_in_the_ending": 1, "outer_planes_before_relaxing": "Se, Ta at 1.2 Å, Ta at 2.8 Å", "on_the_relaxed_bare_face": "each element's outermost atom lies at a depth of 0.0 Å for Se and 1.3 Å for Ta", "note": "The lattice lengths are the unstrained crystal's, and the bare levels the strained film's.", "bare_work_function_eV": 3.69}, "fit": "6 cells of Ta₂Se(001) on 2 of In₂Ge₂O₇(010), with [1-20] along [101], in 64.6 Å² and 182 atoms; the film is strained by −0.9% and −4.2% in the plane and +3.1% along its normal", "values": {"electron_barrier_eV": 0.34, "hole_barrier_eV": 3.53, "work_of_separation_J_per_m2": 0.56, "shortest_distance_across_A": 2.82, "interface_dipole_eV": -1.03}, "standard_errors": {"electron_barrier_eV": 0.2, "hole_barrier_eV": 0.2, "interface_dipole_eV": 0.2}, "definitions": {"electron_barrier_eV": "The substrate's conduction edge less the Fermi level.", "hole_barrier_eV": "The Fermi level less the substrate's valence edge.", "work_of_separation_J_per_m2": "The energy to part the interface into two relaxed slabs, with the film still strained.", "shortest_distance_across_A": "The shortest distance between an atom of the substrate and one of the film.", "interface_dipole_eV": "How far joining raises the film's levels against the substrate's, from where a common vacuum level puts them.", "standard_errors": "Rough allowances for tied endings, a field in a slab, charge in r²SCAN's bands or a semimetal's gap on the k-mesh. They aren't statistical, and leave out the method's own error."}, "search": ["the learned potential PET-MAD, with D3's dispersion, relaxed 32 placings, and has a work of separation of 0.67 J/m² for this one", "In₂Ge₂O₇ ends, before relaxing and in one cell of its face, in InO₂, Ge₂O₃ at 1.7 Å", "Ta₂Se ends, before relaxing and in one cell of its face, in Se, Ta at 1.2 Å, Ta at 2.8 Å"], "other_endings": [], "bonding": "shortest distance across 2.82 Å (Se–In, the film's atom first); contacts within 1.17 times their covalent radii and 0.7 Å of both atoms' shortest: Se–In 3.1 per nm² at 2.82 Å", "structure": {"cell_A": [[3.51, 6.539, 0.0], [-6.367, 6.539, 0.0], [0.0, 0.0, 56.0]], "symbols": "In O O Ge Ge O O O O O In In O O Ge Ge O O O O O In In O O Ge Ge O O O O O In In O O Ge Ge O O O O O In In O O Ge Ge O O O O O In In O O Ge Ge O O O O O In In O O Ge Ge O O O O O In In O O Ge Ge O O O O O In In O O Ge Ge O O O O O In In O O Ge Ge O O O O O In Se Ta Ta Ta Ta Se Se Ta Ta Ta Ta Se Se Ta Ta Ta Ta Se Se Ta Ta Ta Ta Se Se Ta Ta Ta Ta Se Se Ta Ta Ta Ta Se Se Ta Ta Ta Ta Se Se Ta Ta Ta Ta Se Se Ta Ta Ta Ta Se Se Ta Ta Ta Ta Se Se Ta Ta Ta Ta Se Se Ta Ta Ta Ta Se", "substrate_atoms": 110, "positions_from_the_learned_potential_A": [[-2.14, 9.81, 7.73], [0.71, 1.85, 7.52], [-3.57, 11.22, 7.52], [1.89, 5.06, 8.98], [-4.74, 8.02, 8.98], [-3.9, 6.54, 8.6], [0.51, 4.0, 9.28], [-3.37, 9.08, 9.28], [-3.52, 11.6, 10.47], [0.67, 1.47, 10.47], [-2.14, 9.81, 10.88], [-1.43, 6.54, 11.82], [-0.04, 4.84, 12.11], [-2.82, 8.24, 12.11], [-3.82, 8.27, 13.54], [0.96, 4.81, 13.54], [-4.61, 9.81, 13.54], [-5.15, 7.13, 13.54], [2.29, 5.95, 13.54], [-2.85, 8.24, 15.01], [-0.01, 4.84, 15.01], [-1.43, 6.54, 15.25], [-2.14, 9.81, 16.24], [0.71, 1.57, 16.48], [-3.56, 11.5, 16.48], [1.83, 5.0, 17.95], [-4.69, 8.07, 17.95], [-3.9, 6.54, 17.95], [0.5, 3.86, 17.95], [-3.36, 9.22, 17.95], [-3.56, 11.5, 19.41], [0.71, 1.57, 19.41], [-2.14, 9.81, 19.65], [-1.43, 6.54, 20.65], [-0.01, 4.84, 20.89], [-2.85, 8.24, 20.89], [-3.82, 8.27, 22.35], [0.96, 4.81, 22.35], [-4.61, 9.81, 22.35], [-5.15, 7.13, 22.35], [2.29, 5.95, 22.35], [-2.83, 8.23, 23.81], [-0.03, 4.84, 23.81], [-1.43, 6.54, 24.05], [-2.15, 9.8, 25.0], [0.66, 1.49, 25.42], [-3.52, 11.58, 25.42], [1.91, 5.04, 26.91], [-4.77, 8.03, 26.91], [1.14, 6.55, 27.32], [0.5, 4.0, 26.66], [-3.35, 9.06, 26.66], [-3.54, 11.24, 28.38], [0.68, 1.83, 28.38], [-2.1, 9.78, 28.18], [-0.71, 3.27, 7.73], [-0.72, 8.39, 7.52], [-2.14, 4.69, 7.52], [-3.05, 5.06, 8.98], [0.19, 8.02, 8.98], [1.04, 6.54, 8.6], [-0.92, 10.54, 9.28], [-1.94, 2.54, 9.28], [-2.09, 5.07, 10.47], [-0.76, 8.01, 10.47], [-0.71, 3.27, 10.88], [-0.0, 0.0, 11.82], [-1.47, 11.38, 12.11], [-1.39, 1.7, 12.11], [1.12, 8.27, 13.54], [-3.97, 4.81, 13.54], [-3.18, 3.27, 13.54], [-0.21, 7.13, 13.54], [-2.64, 5.95, 13.54], [-1.42, 1.7, 15.01], [-1.44, 11.38, 15.01], [-2.86, 13.08, 15.25], [-0.71, 3.27, 16.24], [-0.72, 8.11, 16.48], [-2.13, 4.97, 16.48], [-3.11, 5.0, 17.95], [0.25, 8.07, 17.95], [1.04, 6.54, 17.95], [-0.93, 10.4, 17.95], [-1.93, 2.68, 17.95], [-2.13, 4.97, 19.41], [-0.72, 8.11, 19.41], [-0.71, 3.27, 19.65], [-6.37, 6.54, 20.65], [-1.44, 11.38, 20.89], [-1.42, 1.7, 20.89], [1.12, 8.27, 22.35], [-3.97, 4.81, 22.35], [-3.18, 3.27, 22.35], [-0.21, 7.13, 22.35], [-2.64, 5.95, 22.35], [-1.4, 1.69, 23.8], [-1.46, 11.38, 23.8], [-2.86, 13.08, 24.06], [-0.71, 3.27, 25.0], [-0.74, 7.99, 25.42], [-2.11, 5.08, 25.42], [-3.09, 5.09, 26.87], [0.24, 7.98, 26.87], [-3.99, 6.52, 27.32], [-0.92, 10.51, 26.62], [-1.93, 2.56, 26.62], [-2.19, 4.76, 28.34], [-0.66, 8.31, 28.34], [-0.76, 3.29, 28.18], [-3.14, 4.91, 48.48], [-1.33, 9.81, 47.22], [-3.13, 4.91, 45.58], [-1.33, 9.81, 44.03], [-3.14, 4.91, 42.36], [-1.33, 9.81, 41.08], [-3.14, 4.91, 38.24], [-1.33, 9.81, 36.96], [-3.14, 4.91, 35.29], [-1.33, 9.81, 33.77], [-3.13, 4.93, 32.09], [-1.34, 9.83, 30.9], [-3.03, 8.18, 48.48], [-4.73, 6.54, 47.22], [-3.03, 8.18, 45.58], [-4.73, 6.54, 44.03], [-3.03, 8.18, 42.36], [-4.73, 6.54, 41.08], [-3.03, 8.18, 38.24], [-4.73, 6.54, 36.96], [-3.03, 8.18, 35.29], [-4.73, 6.53, 33.74], [-3.04, 8.15, 32.09], [-4.73, 6.54, 30.78], [-2.92, 11.45, 48.48], [1.74, 3.27, 47.22], [-2.92, 11.45, 45.58], [1.75, 3.27, 44.03], [-2.92, 11.44, 42.36], [1.75, 3.27, 41.08], [-2.92, 11.45, 38.24], [1.75, 3.27, 36.96], [-2.92, 11.45, 35.29], [1.75, 3.27, 33.75], [-2.94, 11.48, 32.1], [1.74, 3.27, 30.88], [0.05, 1.64, 48.48], [1.85, 6.54, 47.22], [0.05, 1.64, 45.58], [1.86, 6.54, 44.03], [0.05, 1.64, 42.36], [1.86, 6.54, 41.08], [0.05, 1.64, 38.24], [1.86, 6.54, 36.96], [0.05, 1.64, 35.29], [1.86, 6.55, 33.74], [0.06, 1.6, 32.1], [1.85, 6.55, 30.78], [0.15, 4.91, 48.48], [-1.55, 3.27, 47.22], [0.16, 4.91, 45.58], [-1.54, 3.27, 44.03], [0.16, 4.91, 42.36], [-1.54, 3.27, 41.08], [0.16, 4.91, 38.24], [-1.54, 3.27, 36.96], [0.16, 4.91, 35.29], [-1.55, 3.27, 33.77], [0.17, 4.94, 32.09], [-1.54, 3.26, 30.9], [0.26, 8.18, 48.48], [-1.44, 6.54, 47.22], [0.27, 8.18, 45.58], [-1.43, 6.54, 44.03], [0.26, 8.18, 42.36], [-1.44, 6.54, 41.08], [0.27, 8.18, 38.24], [-1.44, 6.54, 36.96], [0.27, 8.18, 35.29], [-1.44, 6.54, 33.74], [0.26, 8.15, 32.09], [-1.44, 6.54, 30.8]], "relaxed_positions_A": [[-2.14, 9.81, 7.73], [0.71, 1.85, 7.52], [-3.57, 11.22, 7.52], [1.89, 5.06, 8.98], [-4.74, 8.02, 8.98], [-3.9, 6.54, 8.6], [0.51, 4.0, 9.28], [-3.37, 9.08, 9.28], [-3.52, 11.6, 10.47], [0.67, 1.47, 10.47], [-2.14, 9.81, 10.88], [-1.43, 6.54, 11.82], [-0.04, 4.84, 12.11], [-2.82, 8.24, 12.11], [-3.82, 8.27, 13.54], [0.96, 4.81, 13.54], [-4.61, 9.81, 13.54], [-5.15, 7.13, 13.54], [2.29, 5.95, 13.54], [-2.85, 8.24, 15.01], [-0.01, 4.84, 15.01], [-1.43, 6.54, 15.25], [-2.14, 9.81, 16.24], [0.71, 1.57, 16.48], [-3.56, 11.5, 16.48], [1.83, 5.0, 17.95], [-4.69, 8.07, 17.95], [-3.9, 6.54, 17.95], [0.5, 3.86, 17.95], [-3.36, 9.22, 17.95], [-3.56, 11.5, 19.41], [0.71, 1.57, 19.41], [-2.14, 9.81, 19.65], [-1.43, 6.54, 20.65], [-0.01, 4.84, 20.89], [-2.85, 8.24, 20.89], [-3.82, 8.27, 22.35], [0.96, 4.81, 22.35], [-4.61, 9.81, 22.35], [-5.15, 7.13, 22.35], [2.29, 5.95, 22.35], [-2.82, 8.24, 23.79], [-0.03, 4.84, 23.79], [-1.43, 6.54, 24.06], [-2.15, 9.8, 25.01], [0.68, 1.5, 25.39], [-3.54, 11.57, 25.39], [1.91, 5.04, 26.9], [-4.77, 8.03, 26.9], [1.16, 6.56, 27.27], [0.5, 4.02, 26.65], [-3.35, 9.06, 26.65], [-3.54, 11.24, 28.36], [0.68, 1.84, 28.36], [-2.1, 9.77, 28.2], [-0.71, 3.27, 7.73], [-0.72, 8.39, 7.52], [-2.14, 4.69, 7.52], [-3.05, 5.06, 8.98], [0.19, 8.02, 8.98], [1.04, 6.54, 8.6], [-0.92, 10.54, 9.28], [-1.94, 2.54, 9.28], [-2.09, 5.07, 10.47], [-0.76, 8.01, 10.47], [-0.71, 3.27, 10.88], [-0.0, 0.0, 11.82], [-1.47, 11.38, 12.11], [-1.39, 1.7, 12.11], [1.12, 8.27, 13.54], [-3.97, 4.81, 13.54], [-3.18, 3.27, 13.54], [-0.21, 7.13, 13.54], [-2.64, 5.95, 13.54], [-1.42, 1.7, 15.01], [-1.44, 11.38, 15.01], [-2.86, 13.08, 15.25], [-0.71, 3.27, 16.24], [-0.72, 8.11, 16.48], [-2.13, 4.97, 16.48], [-3.11, 5.0, 17.95], [0.25, 8.07, 17.95], [1.04, 6.54, 17.95], [-0.93, 10.4, 17.95], [-1.93, 2.68, 17.95], [-2.13, 4.97, 19.41], [-0.72, 8.11, 19.41], [-0.71, 3.27, 19.65], [-6.37, 6.54, 20.65], [-1.44, 11.38, 20.89], [-1.42, 1.7, 20.89], [1.12, 8.27, 22.35], [-3.97, 4.81, 22.35], [-3.18, 3.27, 22.35], [-0.21, 7.13, 22.35], [-2.64, 5.95, 22.35], [-1.39, 1.7, 23.79], [-1.46, 11.38, 23.79], [-2.86, 13.08, 24.07], [-0.71, 3.28, 25.01], [-0.71, 8.0, 25.39], [-2.14, 5.08, 25.39], [-3.1, 5.08, 26.86], [0.25, 7.99, 26.86], [-4.01, 6.51, 27.27], [-0.93, 10.5, 26.62], [-1.92, 2.58, 26.61], [-2.19, 4.78, 28.32], [-0.66, 8.3, 28.32], [-0.75, 3.31, 28.2], [-3.14, 4.91, 48.55], [-1.33, 9.81, 47.29], [-3.14, 4.91, 45.65], [-1.33, 9.81, 44.1], [-3.14, 4.91, 42.43], [-1.33, 9.81, 41.15], [-3.14, 4.91, 38.31], [-1.33, 9.81, 37.03], [-3.14, 4.91, 35.36], [-1.33, 9.82, 33.82], [-3.12, 4.91, 32.16], [-1.33, 9.83, 30.91], [-3.03, 8.18, 48.55], [-4.73, 6.54, 47.29], [-3.03, 8.18, 45.65], [-4.73, 6.54, 44.1], [-3.03, 8.18, 42.43], [-4.73, 6.54, 41.15], [-3.03, 8.18, 38.31], [-4.73, 6.54, 37.03], [-3.03, 8.18, 35.36], [-4.73, 6.54, 33.8], [-3.03, 8.17, 32.15], [-4.72, 6.54, 30.87], [-2.92, 11.45, 48.55], [1.74, 3.27, 47.29], [-2.92, 11.45, 45.65], [1.75, 3.27, 44.1], [-2.92, 11.44, 42.43], [1.75, 3.27, 41.15], [-2.92, 11.45, 38.31], [1.75, 3.27, 37.03], [-2.92, 11.45, 35.36], [1.75, 3.27, 33.8], [-2.93, 11.46, 32.15], [1.75, 3.27, 30.9], [0.04, 1.64, 48.55], [1.85, 6.54, 47.29], [0.05, 1.64, 45.65], [1.86, 6.54, 44.1], [0.05, 1.64, 42.43], [1.86, 6.54, 41.15], [0.05, 1.64, 38.31], [1.86, 6.54, 37.03], [0.05, 1.64, 35.36], [1.85, 6.55, 33.8], [0.06, 1.62, 32.15], [1.85, 6.55, 30.87], [0.15, 4.91, 48.55], [-1.55, 3.27, 47.29], [0.16, 4.91, 45.65], [-1.55, 3.27, 44.1], [0.15, 4.91, 42.43], [-1.55, 3.27, 41.15], [0.16, 4.91, 38.31], [-1.55, 3.27, 37.03], [0.15, 4.91, 35.36], [-1.54, 3.27, 33.82], [0.16, 4.92, 32.15], [-1.54, 3.26, 30.9], [0.26, 8.18, 48.55], [-1.44, 6.54, 47.29], [0.27, 8.18, 45.65], [-1.44, 6.54, 44.1], [0.26, 8.18, 42.43], [-1.44, 6.54, 41.15], [0.26, 8.18, 38.31], [-1.44, 6.54, 37.03], [0.26, 8.18, 35.36], [-1.44, 6.54, 33.8], [0.25, 8.17, 32.16], [-1.44, 6.54, 30.86]], "largest_force_eV_per_A": 0.074}, "notes_on_the_results": {"warnings": ["The Fermi level has reached r²SCAN's own conduction band, whose carriers hold it back, so the barriers are less sure. The edges are read just behind the relaxed atoms."]}, "run_times": ["structure search with the learned potential PET-MAD and D3 (182 atoms): 631 s on 16 vCPUs (AMD EPYC).", "r²SCAN+rVV10 potentials and edges of a bulk crystal in our DFT code (11 atoms): 6 s on 16 vCPUs (AMD EPYC).", "HSE06 band edges of a bulk crystal in our DFT code (11 atoms): 14 s on 16 vCPUs (Intel Xeon).", "r²SCAN+rVV10 relaxation of a slab in our DFT code, 3 runs (72 to 182 atoms): 26 to 510 s each on 16 vCPUs (AMD EPYC).", "r²SCAN+rVV10 single point of a slab in our DFT code (182 atoms): 342 s on 60 vCPUs (Intel Xeon).", "r²SCAN+rVV10 single point of a slab in our DFT code, 2 runs (72 to 110 atoms): 42 to 299 s each on 16 vCPUs (AMD EPYC)."]}